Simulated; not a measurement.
{"series": "Clusters of 4 atoms on α-cristobalite SiO₂(101) with 2.4 OSiMe₃ and 2.4 OH per nm²", "what_changes": "the metal", "about": "These values are gathered from the members' own records, and the series may have further members that aren't given here. A pair of members is compared in the methods that have both. The methods disagree on it if two put it in opposite orders, each by more than any stated margin, and it's otherwise too close to tell if one is within that margin. Signs are counted likewise. A percentage is null where the mean size is within the margin. Agreement between methods doesn't show that they're right.", "quantities": [{"quantity": "heaped less flat, for the whole cluster (positive if flat is lower), in eV", "methods_and_checks": ["Slab DFT in our DFT code, on the lowest flat and heaped clusters that a search with learned potentials and DFT found. Each semilocal method relaxed those, and any hybrid's or VASP's values are single points. A positive binding is a gain. One that breaks or much stretches a bond of the slab counts as reacted, and is used only where no other was found, or where most clusters react. A cluster is heaped if an atom sits on top of others, or stands over 1.2 Å above one and clearly further from the slab, so an upright one counts. Any other is called flat, and can be tilted, puckered or even three-dimensional. Either may be a saddle. This method missed our own marks against measurements. In r²SCAN+rVV10, dimers' binding on metals had a median error of 47% (0.09 eV; always guessing the measured median gives 34%), too strong in 6 of 14, with the right sign in 10 of 11 changes over 0.1 eV. Lone atoms' binding, nearly all on metals, had a median error of 26% (0.53 eV; always guessing the measured median gives 15%), too strong in 21 of 26, with the right sign in 48 of 62 changes over 0.1 eV. Whether the flat cluster of six is the lower gave the observed wetting in 50 of 59 pairs, and wrongly said 'wets' in 9 and 'does not wet' in 0, while guessing that metals alone are wetted gets 50. No nitride, silica or passivated face was among these. The search can miss a form's lowest cluster, and the slab, its mesh or a sheet's cell can be too small. A search of twice the effort from another seed, on 25 random pairs whose surface mostly stays intact, ended over 0.1 eV lower for 8 of 129 structures and as much higher for 1 (by at most 1.2 eV, or 11% of that one's binding against free atoms). It found 6 forms that the first hadn't, and missed 3. With a denser mesh (and a metal one layer thicker) or a wider sheet, the binding per atom of 12 clusters of four against free atoms moved by at most 0.09 eV (2%). Heaped less flat moved by at most 0.11 eV (10% of its mean size), but for one case whose new search missed the lowest heap, by 2.0 eV."], "members": [{"member": "Ag", "note": "Its flat form's atoms differ in height by 1.8 Å, so that form isn't a level layer. Its own record lists doubts.", "r²SCAN+rVV10": 0.01, "HSE06+D3(BJ)": -0.04}, {"member": "Al", "note": "Its flat form's atoms differ in height by 1.5 Å, so that form isn't a level layer. Its heaped form reaches 3.4 Å deeper than the flat one, into the surface or a hollow of it, and so isn't a mound on top. A reacted structure lies 1.8 eV lower in r²SCAN+rVV10. Its own record lists doubts.", "r²SCAN+rVV10": -0.62, "PBEsol": -0.49, "rev-vdW-DF2": -0.54, "HSE06+D3(BJ)": -0.74}, {"member": "Au", "note": "Its flat form's atoms differ in height by 1.0 Å, so that form isn't a level layer. In PBEsol a structure is from another search. Its own record lists doubts.", "r²SCAN+rVV10": 0.06, "rev-vdW-DF2": 0.07, "HSE06+D3(BJ)": 0.05}, {"member": "Co", "note": "Its flat form's atoms differ in height by 1.2 Å, so that form isn't a level layer. Its heaped form reaches 1.1 Å deeper than the flat one, into the surface or a hollow of it, and so isn't a mound on top. A reacted structure lies 2.2 eV lower in r²SCAN+rVV10. In rev-vdW-DF2 a structure is from another search. Its own record lists doubts.", "r²SCAN+rVV10": -0.77, "PBEsol": -1.23, "rev-vdW-DF2": -0.72, "HSE06+D3(BJ)": -0.33}, {"member": "Cu", "note": "Its flat form's atoms differ in height by 1.2 Å, so that form isn't a level layer. A reacted structure lies 1.2 eV lower in r²SCAN+rVV10. Its own record lists doubts.", "r²SCAN+rVV10": -0.26, "PBEsol": -0.33, "rev-vdW-DF2": -0.33, "HSE06+D3(BJ)": -0.32}, {"member": "In", "note": "Its flat form's atoms differ in height by 1.1 Å, so that form isn't a level layer. Its heaped form reaches 3.4 Å deeper than the flat one, into the surface or a hollow of it, and so isn't a mound on top. Its own record lists doubts.", "r²SCAN+rVV10": -0.21, "PBEsol": 0.0, "rev-vdW-DF2": -0.12, "HSE06+D3(BJ)": -0.31}, {"member": "Ir", "note": "Its flat form's atoms differ in height by 1.1 Å, so that form isn't a level layer. Its heaped form reaches 1.0 Å deeper than the flat one, into the surface or a hollow of it, and so isn't a mound on top. A reacted structure lies 2.8 eV lower in r²SCAN+rVV10. In PBEsol a structure is from another search. Its own record lists doubts.", "r²SCAN+rVV10": 0.33, "rev-vdW-DF2": 0.26, "HSE06+D3(BJ)": 0.05}, {"member": "Mg", "note": "Its flat form's atoms differ in height by 1.3 Å, so that form isn't a level layer. Its own record lists doubts.", "r²SCAN+rVV10": -0.69, "rev-vdW-DF2": -0.45, "HSE06+D3(BJ)": -0.45}, {"member": "Mn", "note": "Its flat form's atoms differ in height by 2.3 Å, so that form isn't a level layer. Its heaped form reaches 2.2 Å deeper than the flat one, into the surface or a hollow of it, and so isn't a mound on top. A reacted structure lies 1.8 eV lower in r²SCAN+rVV10. Its own record lists doubts.", "r²SCAN+rVV10": -1.84, "HSE06+D3(BJ)": -1.47}, {"member": "Ni", "note": "Its flat form's atoms differ in height by 1.6 Å, so that form isn't a level layer. A reacted structure lies 1.8 eV lower in r²SCAN+rVV10. Its own record lists doubts.", "r²SCAN+rVV10": -0.48, "PBEsol": 0.01, "rev-vdW-DF2": -0.28, "HSE06+D3(BJ)": -0.63}, {"member": "Pd", "note": "Its flat form's atoms differ in height by 1.7 Å, so that form isn't a level layer. Its own record lists doubts.", "r²SCAN+rVV10": -0.35, "PBEsol": -0.3, "rev-vdW-DF2": -0.38, "HSE06+D3(BJ)": -0.4}, {"member": "Rh", "note": "Its flat form's atoms differ in height by 0.8 Å, so that form isn't a level layer. A reacted structure lies 1.4 eV lower in r²SCAN+rVV10. Its own record lists doubts.", "r²SCAN+rVV10": -0.53, "PBEsol": -0.86, "rev-vdW-DF2": -0.69, "HSE06+D3(BJ)": -0.91}, {"member": "Ru", "note": "Its flat form's atoms differ in height by 1.3 Å, so that form isn't a level layer. Its own record lists doubts.", "r²SCAN+rVV10": 0.07, "PBEsol": 0.05, "rev-vdW-DF2": 0.1, "HSE06+D3(BJ)": -0.02}, {"member": "Sb", "note": "Its flat form's atoms differ in height by 1.6 Å, so that form isn't a level layer. Its own record lists doubts.", "r²SCAN+rVV10": -1.76, "PBEsol": -1.97, "rev-vdW-DF2": -1.81, "HSE06+D3(BJ)": -1.84}, {"member": "Sn", "note": "Its heaped form reaches 2.8 Å deeper than the flat one, into the surface or a hollow of it, and so isn't a mound on top. Its own record lists doubts.", "r²SCAN+rVV10": -0.1, "PBEsol": 0.08, "rev-vdW-DF2": -0.06, "HSE06+D3(BJ)": -0.2}, {"member": "W", "note": "Its flat form's atoms differ in height by 0.9 Å, so that form isn't a level layer. Its heaped form reaches 1.1 Å deeper than the flat one, into the surface or a hollow of it, and so isn't a mound on top. A reacted structure lies 3.5 eV lower in r²SCAN+rVV10. Its own record lists doubts.", "r²SCAN+rVV10": -0.67, "PBEsol": -0.34, "rev-vdW-DF2": -0.48, "HSE06+D3(BJ)": -0.74}], "agreement": {"margin": 0.05, "all methods": {"on_each_member's_sign": {"agree": 9, "disagree": 1, "too_close_to_tell": 6}, "on_each_pair's_order": {"agree": 88, "disagree": 14, "too_close_to_tell": 18}}, "HSE06+D3(BJ) against r²SCAN+rVV10": {"on_each_member's_sign": {"agree": 12, "disagree": 0, "too_close_to_tell": 4}, "on_each_pair's_order": {"agree": 97, "disagree": 12, "too_close_to_tell": 11}, "mean_difference": -0.0306, "mean_absolute_difference_as_percent_of_the_mean_size": 29.6, "mean_absolute_difference_in_changes_between_members_as_percent_of_their_mean_size": 33.9}, "rev-vdW-DF2 against r²SCAN+rVV10": {"on_each_member's_sign": {"agree": 14, "disagree": 0}, "on_each_pair's_order": {"agree": 78, "disagree": 5, "too_close_to_tell": 8}, "mean_difference": 0.0393, "mean_absolute_difference_as_percent_of_the_mean_size": 19.0, "mean_absolute_difference_in_changes_between_members_as_percent_of_their_mean_size": 24.3}, "PBEsol against r²SCAN+rVV10": {"on_each_member's_sign": {"agree": 7, "disagree": 1, "too_close_to_tell": 3}, "on_each_pair's_order": {"agree": 41, "disagree": 4, "too_close_to_tell": 10}, "mean_difference": 0.0273, "mean_absolute_difference_as_percent_of_the_mean_size": 42.6, "mean_absolute_difference_in_changes_between_members_as_percent_of_their_mean_size": 65.9}}}, {"quantity": "binding per atom, against lone adatoms, in eV", "methods_and_checks": ["Slab DFT in our DFT code, on the lowest flat and heaped clusters that a search with learned potentials and DFT found. Each semilocal method relaxed those, and any hybrid's or VASP's values are single points. A positive binding is a gain. One that breaks or much stretches a bond of the slab counts as reacted, and is used only where no other was found, or where most clusters react. A cluster is heaped if an atom sits on top of others, or stands over 1.2 Å above one and clearly further from the slab, so an upright one counts. Any other is called flat, and can be tilted, puckered or even three-dimensional. Either may be a saddle. This method missed our own marks against measurements. In r²SCAN+rVV10, dimers' binding on metals had a median error of 47% (0.09 eV; always guessing the measured median gives 34%), too strong in 6 of 14, with the right sign in 10 of 11 changes over 0.1 eV. Lone atoms' binding, nearly all on metals, had a median error of 26% (0.53 eV; always guessing the measured median gives 15%), too strong in 21 of 26, with the right sign in 48 of 62 changes over 0.1 eV. Whether the flat cluster of six is the lower gave the observed wetting in 50 of 59 pairs, and wrongly said 'wets' in 9 and 'does not wet' in 0, while guessing that metals alone are wetted gets 50. No nitride, silica or passivated face was among these. The search can miss a form's lowest cluster, and the slab, its mesh or a sheet's cell can be too small. A search of twice the effort from another seed, on 25 random pairs whose surface mostly stays intact, ended over 0.1 eV lower for 8 of 129 structures and as much higher for 1 (by at most 1.2 eV, or 11% of that one's binding against free atoms). It found 6 forms that the first hadn't, and missed 3. With a denser mesh (and a metal one layer thicker) or a wider sheet, the binding per atom of 12 clusters of four against free atoms moved by at most 0.09 eV (2%). Heaped less flat moved by at most 0.11 eV (10% of its mean size), but for one case whose new search missed the lowest heap, by 2.0 eV."], "members": [{"member": "Ag", "note": "Its flat form's atoms differ in height by 1.8 Å, so that form isn't a level layer. Its own record lists doubts.", "r²SCAN+rVV10": 1.17, "PBEsol": 1.3, "rev-vdW-DF2": 1.1, "HSE06+D3(BJ)": 0.97}, {"member": "Al", "note": "In r²SCAN+rVV10 the lone adatom has sunk into the surface, while 2 of the 4 atoms of the cluster that the energies use lie over 1.5 Å higher. So its bindings against lone adatoms include the cost of bringing those up, and don't say how atoms bind when they meet on top of the surface. Its flat form's atoms differ in height by 1.5 Å, so that form isn't a level layer. Its heaped form reaches 3.4 Å deeper than the flat one, into the surface or a hollow of it, and so isn't a mound on top. A reacted structure lies 1.8 eV lower in r²SCAN+rVV10. Its own record lists doubts.", "r²SCAN+rVV10": 1.06, "PBEsol": 1.14, "rev-vdW-DF2": 0.92, "HSE06+D3(BJ)": 0.87}, {"member": "Au", "note": "Its flat form's atoms differ in height by 1.0 Å, so that form isn't a level layer. In PBEsol a structure is from another search. Its own record lists doubts.", "r²SCAN+rVV10": 1.55, "PBEsol": 1.72, "rev-vdW-DF2": 1.5, "HSE06+D3(BJ)": 1.44}, {"member": "Co", "note": "Its flat form's atoms differ in height by 1.2 Å, so that form isn't a level layer. Its heaped form reaches 1.1 Å deeper than the flat one, into the surface or a hollow of it, and so isn't a mound on top. A reacted structure lies 2.2 eV lower in r²SCAN+rVV10. In rev-vdW-DF2 a structure is from another search. Its own record lists doubts.", "r²SCAN+rVV10": 1.53, "PBEsol": 2.45, "rev-vdW-DF2": 1.97, "HSE06+D3(BJ)": 0.91}, {"member": "Cu", "note": "In r²SCAN+rVV10 the lone adatom has sunk into the surface, while 3 of the 4 atoms of the cluster that the energies use lie over 1.5 Å higher. So its bindings against lone adatoms include the cost of bringing those up, and don't say how atoms bind when they meet on top of the surface. Its flat form's atoms differ in height by 1.2 Å, so that form isn't a level layer. A reacted structure lies 1.2 eV lower in r²SCAN+rVV10. Its own record lists doubts.", "r²SCAN+rVV10": 1.48, "PBEsol": 1.63, "rev-vdW-DF2": 1.43, "HSE06+D3(BJ)": 1.32}, {"member": "Fe", "note": "Its flat form's atoms differ in height by 0.8 Å, so that form isn't a level layer. A reacted structure lies 0.9 eV lower in r²SCAN+rVV10. Its own record lists doubts.", "r²SCAN+rVV10": 1.56, "PBEsol": 2.36, "rev-vdW-DF2": 1.92, "HSE06+D3(BJ)": 0.88}, {"member": "In", "note": "In r²SCAN+rVV10 the lone adatom has sunk into the surface, while 3 of the 4 atoms of the cluster that the energies use lie over 1.5 Å higher. So its bindings against lone adatoms include the cost of bringing those up, and don't say how atoms bind when they meet on top of the surface. Its flat form's atoms differ in height by 1.1 Å, so that form isn't a level layer. Its heaped form reaches 3.4 Å deeper than the flat one, into the surface or a hollow of it, and so isn't a mound on top. Its own record lists doubts.", "r²SCAN+rVV10": 0.78, "PBEsol": 0.93, "rev-vdW-DF2": 0.8, "HSE06+D3(BJ)": 0.64}, {"member": "Ir", "note": "Its flat form's atoms differ in height by 1.1 Å, so that form isn't a level layer. Its heaped form reaches 1.0 Å deeper than the flat one, into the surface or a hollow of it, and so isn't a mound on top. A reacted structure lies 2.8 eV lower in r²SCAN+rVV10. In PBEsol a structure is from another search. Its own record lists doubts.", "r²SCAN+rVV10": 2.08, "rev-vdW-DF2": 2.16, "HSE06+D3(BJ)": 1.82}, {"member": "Mg", "note": "In r²SCAN+rVV10 the lone adatom has sunk into the surface, while 4 of the 4 atoms of the cluster that the energies use lie over 1.5 Å higher. So its bindings against lone adatoms include the cost of bringing those up, and don't say how atoms bind when they meet on top of the surface. Its flat form's atoms differ in height by 1.3 Å, so that form isn't a level layer. Its own record lists doubts.", "r²SCAN+rVV10": 0.35, "PBEsol": 0.38, "rev-vdW-DF2": 0.19, "HSE06+D3(BJ)": 0.04}, {"member": "Mn", "note": "In r²SCAN+rVV10 the lone adatom has sunk into the surface, while 2 of the 4 atoms of the cluster that the energies use lie over 1.5 Å higher. So its bindings against lone adatoms include the cost of bringing those up, and don't say how atoms bind when they meet on top of the surface. Its flat form's atoms differ in height by 2.3 Å, so that form isn't a level layer. Its heaped form reaches 2.2 Å deeper than the flat one, into the surface or a hollow of it, and so isn't a mound on top. A reacted structure lies 1.8 eV lower in r²SCAN+rVV10. Its own record lists doubts.", "r²SCAN+rVV10": 0.86, "PBEsol": 1.15, "rev-vdW-DF2": 0.91, "HSE06+D3(BJ)": 0.38}, {"member": "Mo", "note": "Its flat form's atoms differ in height by 1.9 Å, so that form isn't a level layer. A reacted structure lies 2.7 eV lower in r²SCAN+rVV10. Its own record lists doubts.", "r²SCAN+rVV10": 1.98, "PBEsol": 3.26, "rev-vdW-DF2": 2.87, "HSE06+D3(BJ)": 1.67}, {"member": "Nb", "note": "A reacted structure lies 3.0 eV lower in r²SCAN+rVV10. Its own record lists doubts.", "r²SCAN+rVV10": 2.53, "PBEsol": 3.51, "HSE06+D3(BJ)": 2.41}, {"member": "Ni", "note": "Its flat form's atoms differ in height by 1.6 Å, so that form isn't a level layer. A reacted structure lies 1.8 eV lower in r²SCAN+rVV10. Its own record lists doubts.", "r²SCAN+rVV10": 1.0, "PBEsol": 0.69, "rev-vdW-DF2": 0.86, "HSE06+D3(BJ)": 0.92}, {"member": "Pd", "note": "Its flat form's atoms differ in height by 1.7 Å, so that form isn't a level layer. Its own record lists doubts.", "r²SCAN+rVV10": 0.59, "PBEsol": 0.39, "rev-vdW-DF2": 0.56, "HSE06+D3(BJ)": 0.46}, {"member": "Re", "note": "Its flat form's atoms differ in height by 0.8 Å, so that form isn't a level layer. A reacted structure lies 4.9 eV lower in r²SCAN+rVV10. Its own record lists doubts.", "r²SCAN+rVV10": 3.17, "PBEsol": 4.19, "rev-vdW-DF2": 3.59, "HSE06+D3(BJ)": 2.56}, {"member": "Rh", "note": "Its flat form's atoms differ in height by 0.8 Å, so that form isn't a level layer. A reacted structure lies 1.4 eV lower in r²SCAN+rVV10. Its own record lists doubts.", "r²SCAN+rVV10": 1.18, "PBEsol": 1.21, "rev-vdW-DF2": 1.37, "HSE06+D3(BJ)": 0.89}, {"member": "Ru", "note": "Its flat form's atoms differ in height by 1.3 Å, so that form isn't a level layer. Its own record lists doubts.", "r²SCAN+rVV10": 2.22, "PBEsol": 2.33, "rev-vdW-DF2": 2.57, "HSE06+D3(BJ)": 1.81}, {"member": "Sb", "note": "In r²SCAN+rVV10 the lone adatom has sunk into the surface, while 4 of the 4 atoms of the cluster that the energies use lie over 1.5 Å higher. So its bindings against lone adatoms include the cost of bringing those up, and don't say how atoms bind when they meet on top of the surface. Its flat form's atoms differ in height by 1.6 Å, so that form isn't a level layer. Its own record lists doubts.", "r²SCAN+rVV10": 2.13, "PBEsol": 2.63, "rev-vdW-DF2": 2.28, "HSE06+D3(BJ)": 2.07}, {"member": "Sn", "note": "In r²SCAN+rVV10 the lone adatom has sunk into the surface, while 3 of the 4 atoms of the cluster that the energies use lie over 1.5 Å higher. So its bindings against lone adatoms include the cost of bringing those up, and don't say how atoms bind when they meet on top of the surface. Its heaped form reaches 2.8 Å deeper than the flat one, into the surface or a hollow of it, and so isn't a mound on top. Its own record lists doubts.", "r²SCAN+rVV10": 1.72, "PBEsol": 2.0, "rev-vdW-DF2": 1.8, "HSE06+D3(BJ)": 1.66}, {"member": "Ta", "note": "In r²SCAN+rVV10 the lone adatom has sunk into the surface, while 2 of the 4 atoms of the cluster that the energies use lie over 1.5 Å higher. So its bindings against lone adatoms include the cost of bringing those up, and don't say how atoms bind when they meet on top of the surface. Its flat form's atoms differ in height by 1.0 Å, so that form isn't a level layer. A reacted structure lies 5.2 eV lower in r²SCAN+rVV10. Its own record lists doubts.", "r²SCAN+rVV10": 3.63, "PBEsol": 4.34, "rev-vdW-DF2": 4.02, "HSE06+D3(BJ)": 3.39}, {"member": "Ti", "note": "A reacted structure lies 6.0 eV lower in r²SCAN+rVV10. Its own record lists doubts.", "r²SCAN+rVV10": 1.63, "HSE06+D3(BJ)": 1.57}, {"member": "W", "note": "Its flat form's atoms differ in height by 0.9 Å, so that form isn't a level layer. Its heaped form reaches 1.1 Å deeper than the flat one, into the surface or a hollow of it, and so isn't a mound on top. A reacted structure lies 3.5 eV lower in r²SCAN+rVV10. Its own record lists doubts.", "r²SCAN+rVV10": 3.37, "PBEsol": 4.42, "rev-vdW-DF2": 4.06, "HSE06+D3(BJ)": 3.04}, {"member": "Zn", "note": "In r²SCAN+rVV10 the lone adatom has sunk into the surface, while 3 of the 4 atoms of the cluster that the energies use lie over 1.5 Å higher. So its bindings against lone adatoms include the cost of bringing those up, and don't say how atoms bind when they meet on top of the surface. Its own record lists doubts.", "r²SCAN+rVV10": 0.22, "PBEsol": 0.35, "rev-vdW-DF2": 0.07, "HSE06+D3(BJ)": -0.04}], "agreement": {"margin": 0.04, "all methods": {"on_each_member's_sign": {"agree": 21, "disagree": 0, "too_close_to_tell": 2}, "on_each_pair's_order": {"agree": 217, "disagree": 20, "too_close_to_tell": 16}}, "HSE06+D3(BJ) against r²SCAN+rVV10": {"on_each_member's_sign": {"agree": 21, "disagree": 0, "too_close_to_tell": 2}, "on_each_pair's_order": {"agree": 231, "disagree": 8, "too_close_to_tell": 14}, "mean_difference": -0.266, "mean_absolute_difference_as_percent_of_the_mean_size": 16.2, "mean_absolute_difference_in_changes_between_members_as_percent_of_their_mean_size": 19.8}, "PBEsol against r²SCAN+rVV10": {"on_each_member's_sign": {"agree": 21, "disagree": 0}, "on_each_pair's_order": {"agree": 192, "disagree": 9, "too_close_to_tell": 9}, "mean_difference": 0.395, "mean_absolute_difference_as_percent_of_the_mean_size": 27.3, "mean_absolute_difference_in_changes_between_members_as_percent_of_their_mean_size": 47.4}, "rev-vdW-DF2 against r²SCAN+rVV10": {"on_each_member's_sign": {"agree": 21, "disagree": 0}, "on_each_pair's_order": {"agree": 198, "disagree": 6, "too_close_to_tell": 6}, "mean_difference": 0.158, "mean_absolute_difference_as_percent_of_the_mean_size": 14.6, "mean_absolute_difference_in_changes_between_members_as_percent_of_their_mean_size": 30.6}}}, {"quantity": "energy per atom over the bulk metal, in eV", "methods_and_checks": ["Slab DFT in our DFT code, on the lowest flat and heaped clusters that a search with learned potentials and DFT found. Each semilocal method relaxed those, and any hybrid's or VASP's values are single points. A positive binding is a gain. One that breaks or much stretches a bond of the slab counts as reacted, and is used only where no other was found, or where most clusters react. A cluster is heaped if an atom sits on top of others, or stands over 1.2 Å above one and clearly further from the slab, so an upright one counts. Any other is called flat, and can be tilted, puckered or even three-dimensional. Either may be a saddle. This method missed our own marks against measurements. In r²SCAN+rVV10, dimers' binding on metals had a median error of 47% (0.09 eV; always guessing the measured median gives 34%), too strong in 6 of 14, with the right sign in 10 of 11 changes over 0.1 eV. Lone atoms' binding, nearly all on metals, had a median error of 26% (0.53 eV; always guessing the measured median gives 15%), too strong in 21 of 26, with the right sign in 48 of 62 changes over 0.1 eV. Whether the flat cluster of six is the lower gave the observed wetting in 50 of 59 pairs, and wrongly said 'wets' in 9 and 'does not wet' in 0, while guessing that metals alone are wetted gets 50. No nitride, silica or passivated face was among these. The search can miss a form's lowest cluster, and the slab, its mesh or a sheet's cell can be too small. A search of twice the effort from another seed, on 25 random pairs whose surface mostly stays intact, ended over 0.1 eV lower for 8 of 129 structures and as much higher for 1 (by at most 1.2 eV, or 11% of that one's binding against free atoms). It found 6 forms that the first hadn't, and missed 3. With a denser mesh (and a metal one layer thicker) or a wider sheet, the binding per atom of 12 clusters of four against free atoms moved by at most 0.09 eV (2%). Heaped less flat moved by at most 0.11 eV (10% of its mean size), but for one case whose new search missed the lowest heap, by 2.0 eV."], "members": [{"member": "Ag", "note": "Its flat form's atoms differ in height by 1.8 Å, so that form isn't a level layer. Its own record lists doubts.", "r²SCAN+rVV10": 1.54, "PBEsol": 1.57, "rev-vdW-DF2": 1.35}, {"member": "Al", "note": "Its flat form's atoms differ in height by 1.5 Å, so that form isn't a level layer. Its heaped form reaches 3.4 Å deeper than the flat one, into the surface or a hollow of it, and so isn't a mound on top. A reacted structure lies 1.8 eV lower in r²SCAN+rVV10. Its own record lists doubts.", "r²SCAN+rVV10": 1.87, "PBEsol": 1.91, "rev-vdW-DF2": 1.64}, {"member": "Au", "note": "Its flat form's atoms differ in height by 1.0 Å, so that form isn't a level layer. In PBEsol a structure is from another search. Its own record lists doubts.", "r²SCAN+rVV10": 1.59, "PBEsol": 1.59, "rev-vdW-DF2": 1.42}, {"member": "Co", "note": "Its flat form's atoms differ in height by 1.2 Å, so that form isn't a level layer. Its heaped form reaches 1.1 Å deeper than the flat one, into the surface or a hollow of it, and so isn't a mound on top. A reacted structure lies 2.2 eV lower in r²SCAN+rVV10. In rev-vdW-DF2 a structure is from another search. Its own record lists doubts.", "r²SCAN+rVV10": 2.56, "PBEsol": 2.67, "rev-vdW-DF2": 2.62}, {"member": "Cu", "note": "Its flat form's atoms differ in height by 1.2 Å, so that form isn't a level layer. A reacted structure lies 1.2 eV lower in r²SCAN+rVV10. Its own record lists doubts.", "r²SCAN+rVV10": 1.94, "PBEsol": 1.88, "rev-vdW-DF2": 1.71}, {"member": "Fe", "note": "Its flat form's atoms differ in height by 0.8 Å, so that form isn't a level layer. A reacted structure lies 0.9 eV lower in r²SCAN+rVV10. Its own record lists doubts.", "r²SCAN+rVV10": 2.58, "PBEsol": 2.64, "rev-vdW-DF2": 2.55}, {"member": "Ir", "note": "Its flat form's atoms differ in height by 1.1 Å, so that form isn't a level layer. Its heaped form reaches 1.0 Å deeper than the flat one, into the surface or a hollow of it, and so isn't a mound on top. A reacted structure lies 2.8 eV lower in r²SCAN+rVV10. In PBEsol a structure is from another search. Its own record lists doubts.", "r²SCAN+rVV10": 3.66, "rev-vdW-DF2": 3.59}, {"member": "Mg", "note": "Its flat form's atoms differ in height by 1.3 Å, so that form isn't a level layer. Its own record lists doubts.", "r²SCAN+rVV10": 1.3, "PBEsol": 1.23, "rev-vdW-DF2": 1.03}, {"member": "Mo", "note": "Its flat form's atoms differ in height by 1.9 Å, so that form isn't a level layer. A reacted structure lies 2.7 eV lower in r²SCAN+rVV10. Its own record lists doubts.", "r²SCAN+rVV10": 3.57, "PBEsol": 3.61, "rev-vdW-DF2": 3.48}, {"member": "Nb", "note": "A reacted structure lies 3.0 eV lower in r²SCAN+rVV10. Its own record lists doubts.", "r²SCAN+rVV10": 3.21, "PBEsol": 3.25}, {"member": "Ni", "note": "Its flat form's atoms differ in height by 1.6 Å, so that form isn't a level layer. A reacted structure lies 1.8 eV lower in r²SCAN+rVV10. Its own record lists doubts.", "r²SCAN+rVV10": 2.31, "PBEsol": 2.37, "rev-vdW-DF2": 2.24}, {"member": "Pd", "note": "Its flat form's atoms differ in height by 1.7 Å, so that form isn't a level layer. Its own record lists doubts.", "r²SCAN+rVV10": 1.96, "PBEsol": 2.03, "rev-vdW-DF2": 1.91}, {"member": "Re", "note": "Its flat form's atoms differ in height by 0.8 Å, so that form isn't a level layer. A reacted structure lies 4.9 eV lower in r²SCAN+rVV10. Its own record lists doubts.", "r²SCAN+rVV10": 4.35, "PBEsol": 4.35, "rev-vdW-DF2": 4.22}, {"member": "Rh", "note": "Its flat form's atoms differ in height by 0.8 Å, so that form isn't a level layer. A reacted structure lies 1.4 eV lower in r²SCAN+rVV10. Its own record lists doubts.", "r²SCAN+rVV10": 2.85, "PBEsol": 2.91, "rev-vdW-DF2": 2.84}, {"member": "Ru", "note": "Its flat form's atoms differ in height by 1.3 Å, so that form isn't a level layer. Its own record lists doubts.", "r²SCAN+rVV10": 3.53, "PBEsol": 3.71, "rev-vdW-DF2": 3.52}, {"member": "Ta", "note": "Its flat form's atoms differ in height by 1.0 Å, so that form isn't a level layer. A reacted structure lies 5.2 eV lower in r²SCAN+rVV10. Its own record lists doubts.", "r²SCAN+rVV10": 3.84, "PBEsol": 3.74, "rev-vdW-DF2": 3.57}, {"member": "Ti", "note": "A reacted structure lies 6.0 eV lower in r²SCAN+rVV10. Its own record lists doubts.", "r²SCAN+rVV10": 2.46}, {"member": "W", "note": "Its flat form's atoms differ in height by 0.9 Å, so that form isn't a level layer. Its heaped form reaches 1.1 Å deeper than the flat one, into the surface or a hollow of it, and so isn't a mound on top. A reacted structure lies 3.5 eV lower in r²SCAN+rVV10. Its own record lists doubts.", "r²SCAN+rVV10": 4.45, "PBEsol": 4.37, "rev-vdW-DF2": 4.19}, {"member": "Zn", "note": "Its own record lists doubts.", "r²SCAN+rVV10": 1.24, "PBEsol": 1.17, "rev-vdW-DF2": 0.86}], "agreement": {"margin": 0.04, "all methods": {"on_each_member's_sign": {"agree": 18, "disagree": 0}, "on_each_pair's_order": {"agree": 144, "disagree": 0, "too_close_to_tell": 8}}, "PBEsol against r²SCAN+rVV10": {"on_each_member's_sign": {"agree": 17, "disagree": 0}, "on_each_pair's_order": {"agree": 129, "disagree": 0, "too_close_to_tell": 7}, "mean_difference": 0.0182, "mean_absolute_difference_as_percent_of_the_mean_size": 2.4, "mean_absolute_difference_in_changes_between_members_as_percent_of_their_mean_size": 7.0}, "rev-vdW-DF2 against r²SCAN+rVV10": {"on_each_member's_sign": {"agree": 17, "disagree": 0}, "on_each_pair's_order": {"agree": 131, "disagree": 0, "too_close_to_tell": 5}, "mean_difference": -0.141, "mean_absolute_difference_as_percent_of_the_mean_size": 5.6, "mean_absolute_difference_in_changes_between_members_as_percent_of_their_mean_size": 11.3}}}]}